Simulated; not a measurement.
{"series": "Adsorption of SiH3(NiPr2) on monoclinic HfO₂(-111)", "what_changes": "how the surface is ended", "about": "These values are gathered from the members' own records, and the series may have further members that aren't given here. A pair of members is compared in the methods that have both. The methods disagree on it if two put it in opposite orders, each by more than any stated margin, and it's otherwise too close to tell if one is within that margin. Signs are counted likewise. A percentage is null where the mean size is within the margin. Agreement between methods doesn't show that they're right.", "quantities": [{"quantity": "adsorption energy, in eV", "methods_and_checks": ["Plane-wave PAW DFT, with one adsorbate in a periodic slab's cell. A learned potential proposed the poses, r²SCAN+rVV10 relaxed the best, and the other functionals took its lowest structure, which they relaxed again on metals and left as it was elsewhere, so another form may be lower in them. Each value is for the lowest structure found in which the adsorbate stays whole, counted from the clean slab and the free adsorbate, and is negative for binding. A member that reacted in every start, or in effect in its lowest structure, is missing. Reactions weren't searched for and no barrier was calculated, so a member with no remark on a lower product may be only metastable too. Members can also differ in their cell, as each one's coverage shows, and unlike surfaces in their slab's thickness and in how fully they're ended."], "members": [{"member": "bare monoclinic HfO₂(-111)", "note": "0.8 per nm²; Si bonded to the surface's O at 1.78 Å; the search also met a lower product of a reaction, at -1.86 eV in r²SCAN+rVV10; its class is unchecked against measurements", "r²SCAN+rVV10": -1.37, "rev-vdW-DF2": -0.97, "RPBE-D3": -0.89, "HSE06-D3": -1.55, "ωB97M-V": -1.48}, {"member": "chlorinated monoclinic HfO₂(-111), with 2.3 terminal Cl and 6.9 bridging Cl per nm²", "note": "0.8 per nm²; no bond to the surface; its class is unchecked against measurements", "r²SCAN+rVV10": -0.51, "rev-vdW-DF2": -0.46, "RPBE-D3": -0.51, "HSE06-D3": -0.63, "ωB97M-V": -0.61}, {"member": "fluorinated monoclinic HfO₂(-111), with 18.3 F per nm²", "note": "0.8 per nm²; H bonded to the surface's Hf at 2.15 Å, with 1 Hf–F bond of the slab opened; counted from a metastable form of the clean slab; its class is unchecked against measurements", "r²SCAN+rVV10": -0.91, "rev-vdW-DF2": -0.75, "RPBE-D3": -0.71, "HSE06-D3": -1.05, "ωB97M-V": -0.9}, {"member": "hydroxylated monoclinic HfO₂(-111), with 2.3 terminal OH and 2.3 bridging OH per nm²", "note": "0.8 per nm²; Si bonded to the surface's O at 1.72 Å, hydrogen-bonded; its class is unchecked against measurements", "r²SCAN+rVV10": -1.08, "rev-vdW-DF2": -0.75, "RPBE-D3": -0.67, "HSE06-D3": -1.29, "ωB97M-V": -1.01}, {"member": "hydroxylated monoclinic HfO₂(-111), with 2.3 terminal OH, 2.3 bridging OH and 2.3 H₂O per nm²", "note": "0.8 per nm²; H bonded to the surface's Hf at 2.26 Å; its class is unchecked against measurements", "r²SCAN+rVV10": -0.8, "rev-vdW-DF2": -0.64, "RPBE-D3": -0.7, "HSE06-D3": -0.9, "ωB97M-V": -0.82}], "agreement": {"margin": 0.05, "all methods": {"on_each_member's_sign": {"agree": 5, "disagree": 0}, "on_each_pair's_order": {"agree": 7, "disagree": 0, "too_close_to_tell": 3}}, "rev-vdW-DF2 against r²SCAN+rVV10": {"on_each_member's_sign": {"agree": 5, "disagree": 0}, "on_each_pair's_order": {"agree": 9, "disagree": 0, "too_close_to_tell": 1}, "mean_difference": 0.22, "mean_absolute_difference_as_percent_of_the_mean_size": 23.6, "mean_absolute_difference_in_changes_between_members_as_percent_of_their_mean_size": 43.5}, "RPBE-D3 against r²SCAN+rVV10": {"on_each_member's_sign": {"agree": 5, "disagree": 0}, "on_each_pair's_order": {"agree": 7, "disagree": 0, "too_close_to_tell": 3}, "mean_difference": 0.238, "mean_absolute_difference_as_percent_of_the_mean_size": 25.5, "mean_absolute_difference_in_changes_between_members_as_percent_of_their_mean_size": 63.5}, "HSE06-D3 against r²SCAN+rVV10": {"on_each_member's_sign": {"agree": 5, "disagree": 0}, "on_each_pair's_order": {"agree": 10, "disagree": 0}, "mean_difference": -0.15, "mean_absolute_difference_as_percent_of_the_mean_size": 16.1, "mean_absolute_difference_in_changes_between_members_as_percent_of_their_mean_size": 14.0}, "ωB97M-V against r²SCAN+rVV10": {"on_each_member's_sign": {"agree": 5, "disagree": 0}, "on_each_pair's_order": {"agree": 10, "disagree": 0}, "mean_difference": -0.03, "mean_absolute_difference_as_percent_of_the_mean_size": 6.6, "mean_absolute_difference_in_changes_between_members_as_percent_of_their_mean_size": 23.5}}}]}